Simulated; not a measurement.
{"material": "Im-3m Li(110) on I23 Bi₁₂GeO₂₀(110)", "family": "metals on semiconductors and insulators", "design": {"substrate": "Bi12GeO20", "film": "Li", "fit": 1}, "method": "Our DFT code. r²SCAN+rVV10 with PAW at 480 eV and a dipole correction, on two stoichiometric slabs that meet at one interface, in vacuum. A metal's slab is about 12 Å thick, and another's about 18 to 22 Å, or less in the densest crystals. The learned potential PET-MAD, with D3, thins the strained film, relaxes each slab's far face, and searches the placings of a few stored endings. It moves a magnetic metal, and some other magnets, only as a whole, and those thin as a usual metal does. For up to three pairs of endings, DFT then relaxes up to 6 Å on each side of the interface, with the rest of the film rigid, and the same atoms of each slab alone. The values are those of the pair with the highest work of separation less the cost of its two cuts, which is the potential's less what the bare slabs gain in DFT. Band edges are the unstrained bulk crystals' in HSE06, plus spin–orbit shifts from r²SCAN in VASP where an element is as heavy as Cu (in a magnet, only with Se, Br, Te or I). They are lined up by the atoms' potentials in each slab's middle, and followed to the interface along any field there. Where a metal's carriers enter r²SCAN's own bands, they are read just behind the relaxed atoms. The crystals were relaxed once beforehand in VASP's r²SCAN+rVV10, and PET-MAD ranked their faces.", "check_against_measurements": {"summary": "The barriers were compared with published measurements on 249 pairs, whatever face was measured and with a pair's two barriers related by its measured gap, and were 0.45 eV off for electrons and 0.53 for holes (root mean square), with the largest misses on wide gaps. Their differences between two substrates under one metal beat predicting none, though for electrons only narrowly without the gaps of over 5 eV, but those between two metals on one substrate didn't: they were 0.44 eV off against 0.38, though 70% of those measured at 0.2 eV or more had the right sign. The works were compared with those of 62 pairs, mostly from liquid drops on ceramics or glass and then raised by 28% (the median by which the solid metals' calculated surface energies exceed their liquids' measured surface tensions), and were 0.76 J/m² too high on average, most of all on nitrides, SiC and diamond, and their differences were worse than predicting none (1.04 against 0.54 J/m²). The dipole is unchecked. Where two metals' barriers were calculated to differ by 0.65 eV or more, the measured difference was typically a third of that, so a ranking of metals is the calculation's, and may not hold in real contacts. The 25 electron barriers that were calculated at 0.6 eV or less, with 1.5 eV or more for holes, were 0.5 eV too low on average. About a fifth of the library was added after this comparison: most of its magnets, ordered alloys and semimetals, every crystal of over 24 atoms, and those with Pr, Nd or a noble gas. Eleven electron barriers with those metals, seven of them Cr's, were then 0.77 eV off, or 0.43 without Cr on BN, which was 2.2 eV too low. Three more were stopped unfinished.", "properties": {"electron barrier": {"bar": "missed, with an error in a change of substrate of 0.63 eV, against a bar of 0.40 and 1.31 for predicting no change", "least_change_taken_as_resolved": "0.65 eV"}, "hole barrier": {"bar": "missed, with an error in a change of substrate of 0.80 eV, against a bar of 0.40 and 1.71 for predicting no change", "least_change_taken_as_resolved": "0.8 eV"}}, "failed": {"a barrier's change between two metals on one substrate": "an error of 0.44 eV, against a bar of 0.40 and 0.38 for predicting no change", "work of separation": "an error in a change of 1.04 J/m², against a bar of 0.45 and 0.54 for predicting no change"}}, "known_limit": "Against measurements of liquid metals on crystals with a gap, this method's works of separation did worse than predicting no change. They are those of ideal, clean faces, and can be many times the measured ones, above all on diamond, SiC and nitrides.", "no_result": "In the learned potential PET-MAD the two crystals' atoms mix at once, so the search found no abrupt interface.", "run_times": ["HSE06 band edges of a bulk crystal in our DFT code (33 atoms): 19 s on 60 vCPUs (AMD EPYC).", "r²SCAN+rVV10 potentials and edges of a bulk crystal in our DFT code (33 atoms): 10 s on 16 vCPUs (AMD EPYC)."]}